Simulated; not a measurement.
{"formula": "Lu15ScO24", "space_group": "C2", "property": "Raman spectrum", "method": {"name": "harmonic modes at Γ, from force constants, Born charges and Raman tensors by perturbation theory in r²SCAN, with Placzek's formula for a powder's areas at 532 nm and 300 K, off resonance", "program": "The DFT code, with our own scripts for the modes, their symmetries and their areas", "known_error": "In our tests on 40 insulators, half of 110 measured Raman lines were met within 1.4%, and nine in ten within 7%; the line of largest area was the one that is measured strongest in 8 of 10 crystals (whose spectra we took from memory), and no efficiency was set against a measured one."}, "notes": ["Strongest means of largest area. Widths aren't calculated, and a narrow line may stand taller.", "Only a few kinds of bond are examined in naming a mode's motion, so it may also stretch others.", "Stability away from Γ wasn't calculated.", "The remaining notes are on the crystal's structure and ground state.", "The gap in r²SCAN is typically 20 to 30% too narrow, by our tests."], "caution": "Some of these results are doubtful; see the notes after them.", "values": {"lines_allowed_by_symmetry": 117, "strongest_line_cm-1": 392, "strongest_line_percent_of_area": 20, "strongest_line_efficiency_1e-9_per_cm_per_sr": 34, "total_efficiency_1e-9_per_cm_per_sr": 170, "lines": [{"frequency_cm-1": 82, "symmetry": "A", "area_percent_of_strongest": "<1", "kinetic_energy_and_motion": "Lu 96%"}, {"frequency_cm-1": 88, "symmetry": "A", "area_percent_of_strongest": "<1", "kinetic_energy_and_motion": "Lu 96%"}, {"frequency_cm-1": 89, "symmetry": "B", "area_percent_of_strongest": "<1", "kinetic_energy_and_motion": "Lu 95%"}, {"frequency_cm-1": 90, "symmetry": "B", "area_percent_of_strongest": "<1", "kinetic_energy_and_motion": "Lu 95%"}, {"frequency_cm-1": 95, "symmetry": "A", "area_percent_of_strongest": 3, "kinetic_energy_and_motion": "Lu 96%"}, {"frequency_cm-1": 97, "symmetry": "A", "area_percent_of_strongest": "<1", "kinetic_energy_and_motion": "Lu 96%"}, {"frequency_cm-1": 97, "symmetry": "B", "area_percent_of_strongest": 5, "kinetic_energy_and_motion": "Lu 96%"}, {"frequency_cm-1": 98, "symmetry": "A", "area_percent_of_strongest": 2, "kinetic_energy_and_motion": "Lu 96%"}, {"frequency_cm-1": 100, "symmetry": "B", "area_percent_of_strongest": 2, "kinetic_energy_and_motion": "Lu 96%"}, {"frequency_cm-1": 104, "symmetry": "B", "area_percent_of_strongest": "<1", "kinetic_energy_and_motion": "Lu 94%"}, {"frequency_cm-1": 105, "symmetry": "A", "area_percent_of_strongest": 1, "kinetic_energy_and_motion": "Lu 94%"}, {"frequency_cm-1": 106, "symmetry": "B", "area_percent_of_strongest": 2, "kinetic_energy_and_motion": "Lu 95%"}, {"frequency_cm-1": 113, "symmetry": "A", "area_percent_of_strongest": "<1", "kinetic_energy_and_motion": "Lu 97%"}, {"frequency_cm-1": 113, "symmetry": "B", "area_percent_of_strongest": "<1", "kinetic_energy_and_motion": "Lu 97%"}, {"frequency_cm-1": 114, "symmetry": "B", "area_percent_of_strongest": "<1", "kinetic_energy_and_motion": "Lu 96%"}, {"frequency_cm-1": 119, "symmetry": "A", "area_percent_of_strongest": 10, "kinetic_energy_and_motion": "Lu 94%"}, {"frequency_cm-1": 123, "symmetry": "B", "area_percent_of_strongest": "<1", "kinetic_energy_and_motion": "Lu 98%"}, {"frequency_cm-1": 123, "symmetry": "A", "area_percent_of_strongest": "<1", "kinetic_energy_and_motion": "Lu 98%"}, {"frequency_cm-1": 128, "symmetry": "B", "area_percent_of_strongest": "<1", "kinetic_energy_and_motion": "Lu 97%"}, {"frequency_cm-1": 130, "symmetry": "B", "area_percent_of_strongest": "<1", "kinetic_energy_and_motion": "Lu 99%"}, {"frequency_cm-1": 133, "symmetry": "B", "area_percent_of_strongest": 2, "kinetic_energy_and_motion": "Lu 97%"}, {"frequency_cm-1": 133, "symmetry": "A", "area_percent_of_strongest": "<1", "kinetic_energy_and_motion": "Lu 97%"}, {"frequency_cm-1": 134, "symmetry": "B", "area_percent_of_strongest": "<1", "kinetic_energy_and_motion": "Lu 97%"}, {"frequency_cm-1": 136, "symmetry": "A", "area_percent_of_strongest": "<1", "kinetic_energy_and_motion": "Lu 96%"}, {"frequency_cm-1": 142, "symmetry": "B", "area_percent_of_strongest": "<1", "kinetic_energy_and_motion": "Lu 97%"}, {"frequency_cm-1": 144, "symmetry": "A", "area_percent_of_strongest": "<1", "kinetic_energy_and_motion": "Lu 97%"}, {"frequency_cm-1": 146, "symmetry": "A", "area_percent_of_strongest": 1, "kinetic_energy_and_motion": "Lu 96%"}, {"frequency_cm-1": 146, "symmetry": "B", "area_percent_of_strongest": "<1", "kinetic_energy_and_motion": "Lu 92%"}, {"frequency_cm-1": 157, "symmetry": "A", "area_percent_of_strongest": 2, "kinetic_energy_and_motion": "Lu 93%"}, {"frequency_cm-1": 161, "symmetry": "B", "area_percent_of_strongest": 1, "kinetic_energy_and_motion": "Lu 91%"}, {"frequency_cm-1": 172, "symmetry": "A", "area_percent_of_strongest": "<1", "kinetic_energy_and_motion": "Lu 96%"}, {"frequency_cm-1": 175, "symmetry": "B", "area_percent_of_strongest": "<1", "kinetic_energy_and_motion": "Lu 96%"}, {"frequency_cm-1": 176, "symmetry": "A", "area_percent_of_strongest": "<1", "kinetic_energy_and_motion": "Lu 96%"}, {"frequency_cm-1": 176, "symmetry": "B", "area_percent_of_strongest": "<1", "kinetic_energy_and_motion": "Lu 95%"}, {"frequency_cm-1": 177, "symmetry": "A", "area_percent_of_strongest": "<1", "kinetic_energy_and_motion": "Lu 95%"}, {"frequency_cm-1": 178, "symmetry": "A", "area_percent_of_strongest": "<1", "kinetic_energy_and_motion": "Lu 96%"}, {"frequency_cm-1": 179, "symmetry": "B", "area_percent_of_strongest": "<1", "kinetic_energy_and_motion": "Lu 96%"}, {"frequency_cm-1": 180, "symmetry": "A", "area_percent_of_strongest": "<1", "kinetic_energy_and_motion": "Lu 96%"}, {"frequency_cm-1": 180, "symmetry": "B", "area_percent_of_strongest": "<1", "kinetic_energy_and_motion": "Lu 95%"}, {"frequency_cm-1": 204, "symmetry": "B", "area_percent_of_strongest": "<1", "kinetic_energy_and_motion": "Lu 90%"}, {"frequency_cm-1": 207, "symmetry": "A", "area_percent_of_strongest": "<1", "kinetic_energy_and_motion": "Lu 90%"}, {"frequency_cm-1": 207, "symmetry": "B", "area_percent_of_strongest": "<1", "kinetic_energy_and_motion": "Lu 91%"}, {"frequency_cm-1": 262, "symmetry": "A", "area_percent_of_strongest": "<1", "kinetic_energy_and_motion": "Sc 51%, O 26%, Lu 23%"}, {"frequency_cm-1": 262, "symmetry": "B", "area_percent_of_strongest": "<1", "kinetic_energy_and_motion": "Sc 46%, O 30%, Lu 24%"}, {"frequency_cm-1": 265, "symmetry": "B", "area_percent_of_strongest": "<1", "kinetic_energy_and_motion": "Sc 46%, O 33%, Lu 22%"}, {"frequency_cm-1": 285, "symmetry": "B", "area_percent_of_strongest": "<1", "kinetic_energy_and_motion": "O 87%; stretches Lu–O"}, {"frequency_cm-1": 287, "symmetry": "A", "area_percent_of_strongest": "<1", "kinetic_energy_and_motion": "O 84%"}, {"frequency_cm-1": 290, "symmetry": "B", "area_percent_of_strongest": "<1", "kinetic_energy_and_motion": "O 68%, Sc 26%"}, {"frequency_cm-1": 307, "symmetry": "A", "area_percent_of_strongest": 2, "kinetic_energy_and_motion": "O 95%"}, {"frequency_cm-1": 314, "symmetry": "B", "area_percent_of_strongest": 1, "kinetic_energy_and_motion": "O 89%"}, {"frequency_cm-1": 316, "symmetry": "A", "area_percent_of_strongest": "<1", "kinetic_energy_and_motion": "O 96%; stretches Lu–O"}, {"frequency_cm-1": 321, "symmetry": "B", "area_percent_of_strongest": 3, "kinetic_energy_and_motion": "O 97%"}, {"frequency_cm-1": 323, "symmetry": "A", "area_percent_of_strongest": "<1", "kinetic_energy_and_motion": "O 96%; stretches Lu–O"}, {"frequency_cm-1": 323, "symmetry": "B", "area_percent_of_strongest": 1, "kinetic_energy_and_motion": "O 93%; stretches Lu–O"}, {"frequency_cm-1": 328, "symmetry": "B", "area_percent_of_strongest": "<1", "kinetic_energy_and_motion": "O 97%; stretches Lu–O"}, {"frequency_cm-1": 329, "symmetry": "B", "area_percent_of_strongest": 1, "kinetic_energy_and_motion": "O 92%; stretches Lu–O"}, {"frequency_cm-1": 333, "symmetry": "B", "area_percent_of_strongest": 1, "kinetic_energy_and_motion": "O 95%; stretches Lu–O"}, {"frequency_cm-1": 335, "symmetry": "B", "area_percent_of_strongest": 2, "kinetic_energy_and_motion": "O 96%; stretches Lu–O"}, {"frequency_cm-1": 336, "symmetry": "A", "area_percent_of_strongest": 3, "kinetic_energy_and_motion": "O 96%; stretches Lu–O"}, {"frequency_cm-1": 338, "symmetry": "A", "area_percent_of_strongest": 2, "kinetic_energy_and_motion": "O 97%; stretches Lu–O"}, {"frequency_cm-1": 341, "symmetry": "B", "area_percent_of_strongest": 2, "kinetic_energy_and_motion": "O 94%; stretches Lu–O"}, {"frequency_cm-1": 342, "symmetry": "A", "area_percent_of_strongest": 7, "kinetic_energy_and_motion": "O 96%; stretches Lu–O"}, {"frequency_cm-1": 347, "symmetry": "A", "area_percent_of_strongest": 8, "kinetic_energy_and_motion": "O 98%; stretches Lu–O"}, {"frequency_cm-1": 360, "symmetry": "B", "area_percent_of_strongest": 4, "kinetic_energy_and_motion": "O 98%; stretches Lu–O"}, {"frequency_cm-1": 363, "symmetry": "A", "area_percent_of_strongest": 2, "kinetic_energy_and_motion": "O 98%; stretches Lu–O"}, {"frequency_cm-1": 363, "symmetry": "B", "area_percent_of_strongest": 1, "kinetic_energy_and_motion": "O 96%; stretches Lu–O"}, {"frequency_cm-1": 365, "symmetry": "B", "area_percent_of_strongest": 2, "kinetic_energy_and_motion": "O 97%; stretches Lu–O"}, {"frequency_cm-1": 365, "symmetry": "A", "area_percent_of_strongest": 2, "kinetic_energy_and_motion": "O 95%; stretches Lu–O"}, {"frequency_cm-1": 367, "symmetry": "A", "area_percent_of_strongest": "<1", "kinetic_energy_and_motion": "O 99%; stretches Lu–O"}, {"frequency_cm-1": 369, "symmetry": "B", "area_percent_of_strongest": 2, "kinetic_energy_and_motion": "O 99%; stretches Lu–O"}, {"frequency_cm-1": 373, "symmetry": "A", "area_percent_of_strongest": "<1", "kinetic_energy_and_motion": "O 96%; stretches Lu–O"}, {"frequency_cm-1": 373, "symmetry": "B", "area_percent_of_strongest": "<1", "kinetic_energy_and_motion": "O 95%; stretches Lu–O"}, {"frequency_cm-1": 374, "symmetry": "A", "area_percent_of_strongest": 3, "kinetic_energy_and_motion": "O 96%; stretches Lu–O"}, {"frequency_cm-1": 379, "symmetry": "A", "area_percent_of_strongest": "<1", "kinetic_energy_and_motion": "O 95%; stretches Lu–O"}, {"frequency_cm-1": 381, "symmetry": "B", "area_percent_of_strongest": 1, "kinetic_energy_and_motion": "O 92%; stretches Lu–O"}, {"frequency_cm-1": 392, "symmetry": "B", "area_percent_of_strongest": 100, "kinetic_energy_and_motion": "O 93%; stretches Lu–O"}, {"frequency_cm-1": 394, "symmetry": "A", "area_percent_of_strongest": 53, "kinetic_energy_and_motion": "O 97%; stretches Lu–O"}, {"frequency_cm-1": 396, "symmetry": "B", "area_percent_of_strongest": 91, "kinetic_energy_and_motion": "O 96%; stretches Lu–O"}, {"frequency_cm-1": 398, "symmetry": "A", "area_percent_of_strongest": 37, "kinetic_energy_and_motion": "O 96%; stretches Lu–O"}, {"frequency_cm-1": 403, "symmetry": "A", "area_percent_of_strongest": 8, "kinetic_energy_and_motion": "O 97%; stretches Lu–O"}, {"frequency_cm-1": 406, "symmetry": "A", "area_percent_of_strongest": 15, "kinetic_energy_and_motion": "O 97%; stretches Lu–O"}, {"frequency_cm-1": 414, "symmetry": "A", "area_percent_of_strongest": 4, "kinetic_energy_and_motion": "O 94%; stretches Lu–O"}, {"frequency_cm-1": 418, "symmetry": "B", "area_percent_of_strongest": "<1", "kinetic_energy_and_motion": "O 98%; stretches Lu–O"}, {"frequency_cm-1": 420, "symmetry": "A", "area_percent_of_strongest": "<1", "kinetic_energy_and_motion": "O 98%; stretches Lu–O"}, {"frequency_cm-1": 420, "symmetry": "B", "area_percent_of_strongest": 7, "kinetic_energy_and_motion": "O 95%; stretches Lu–O"}, {"frequency_cm-1": 428, "symmetry": "B", "area_percent_of_strongest": "<1", "kinetic_energy_and_motion": "O 99%; stretches Lu–O"}, {"frequency_cm-1": 432, "symmetry": "B", "area_percent_of_strongest": "<1", "kinetic_energy_and_motion": "O 98%; stretches Lu–O"}, {"frequency_cm-1": 434, "symmetry": "A", "area_percent_of_strongest": "<1", "kinetic_energy_and_motion": "O 99%; stretches Lu–O"}, {"frequency_cm-1": 448, "symmetry": "A", "area_percent_of_strongest": 7, "kinetic_energy_and_motion": "O 98%; stretches Lu–O"}, {"frequency_cm-1": 454, "symmetry": "B", "area_percent_of_strongest": "<1", "kinetic_energy_and_motion": "O 98%; stretches Lu–O"}, {"frequency_cm-1": 455, "symmetry": "B", "area_percent_of_strongest": "<1", "kinetic_energy_and_motion": "O 97%; stretches Lu–O"}, {"frequency_cm-1": 457, "symmetry": "A", "area_percent_of_strongest": 2, "kinetic_energy_and_motion": "O 96%; stretches Lu–O"}, {"frequency_cm-1": 460, "symmetry": "A", "area_percent_of_strongest": "<1", "kinetic_energy_and_motion": "O 97%; stretches Lu–O"}, {"frequency_cm-1": 475, "symmetry": "B", "area_percent_of_strongest": 2, "kinetic_energy_and_motion": "O 99%; stretches Lu–O"}, {"frequency_cm-1": 483, "symmetry": "B", "area_percent_of_strongest": "<1", "kinetic_energy_and_motion": "O 99%; stretches Lu–O"}, {"frequency_cm-1": 489, "symmetry": "A", "area_percent_of_strongest": "<1", "kinetic_energy_and_motion": "O 99%; stretches Lu–O"}, {"frequency_cm-1": 492, "symmetry": "B", "area_percent_of_strongest": 8, "kinetic_energy_and_motion": "O 99%; stretches Lu–O"}, {"frequency_cm-1": 496, "symmetry": "A", "area_percent_of_strongest": 12, "kinetic_energy_and_motion": "O 99%; stretches Lu–O"}, {"frequency_cm-1": 501, "symmetry": "B", "area_percent_of_strongest": 10, "kinetic_energy_and_motion": "O 99%; stretches Lu–O"}, {"frequency_cm-1": 512, "symmetry": "A", "area_percent_of_strongest": "<1", "kinetic_energy_and_motion": "O 99%; stretches Lu–O"}, {"frequency_cm-1": 513, "symmetry": "B", "area_percent_of_strongest": "<1", "kinetic_energy_and_motion": "O 99%; stretches Lu–O"}, {"frequency_cm-1": 519, "symmetry": "B", "area_percent_of_strongest": "<1", "kinetic_energy_and_motion": "O 99%; stretches Lu–O"}, {"frequency_cm-1": 529, "symmetry": "A", "area_percent_of_strongest": "<1", "kinetic_energy_and_motion": "O 98%; stretches Lu–O"}, {"frequency_cm-1": 545, "symmetry": "B", "area_percent_of_strongest": "<1", "kinetic_energy_and_motion": "O 97%; stretches Lu–O"}, {"frequency_cm-1": 547, "symmetry": "B", "area_percent_of_strongest": "<1", "kinetic_energy_and_motion": "O 97%; stretches Lu–O"}, {"frequency_cm-1": 548, "symmetry": "A", "area_percent_of_strongest": "<1", "kinetic_energy_and_motion": "O 98%; stretches Lu–O"}, {"frequency_cm-1": 571, "symmetry": "A", "area_percent_of_strongest": 1, "kinetic_energy_and_motion": "O 97%; stretches Lu–O"}, {"frequency_cm-1": 576, "symmetry": "B", "area_percent_of_strongest": "<1", "kinetic_energy_and_motion": "O 97%; stretches Lu–O"}, {"frequency_cm-1": 577, "symmetry": "B", "area_percent_of_strongest": "<1", "kinetic_energy_and_motion": "O 97%; stretches Lu–O"}, {"frequency_cm-1": 589, "symmetry": "A", "area_percent_of_strongest": 1, "kinetic_energy_and_motion": "O 100%; stretches Lu–O"}, {"frequency_cm-1": 595, "symmetry": "A", "area_percent_of_strongest": 3, "kinetic_energy_and_motion": "O 100%; stretches Lu–O"}, {"frequency_cm-1": 599, "symmetry": "A", "area_percent_of_strongest": 2, "kinetic_energy_and_motion": "O 100%; stretches Lu–O"}, {"frequency_cm-1": 604, "symmetry": "A", "area_percent_of_strongest": 1, "kinetic_energy_and_motion": "O 98%; stretches Lu–O"}, {"frequency_cm-1": 609, "symmetry": "A", "area_percent_of_strongest": "<1", "kinetic_energy_and_motion": "O 97%; stretches Lu–O"}, {"frequency_cm-1": 617, "symmetry": "A", "area_percent_of_strongest": 10, "kinetic_energy_and_motion": "O 98%; stretches Lu–O"}, {"frequency_cm-1": 618, "symmetry": "B", "area_percent_of_strongest": 8, "kinetic_energy_and_motion": "O 97%; stretches Lu–O"}, {"frequency_cm-1": 621, "symmetry": "B", "area_percent_of_strongest": 9, "kinetic_energy_and_motion": "O 98%; stretches Lu–O"}], "optical_modes_by_where_symmetry_allows_them": {"Raman and infrared": "57A + 60B"}, "mean_electronic_permittivity": 3.9}, "structure": {"cell": {"a": 14.585, "b": 10.322, "c": 10.327, "beta": 134.9}, "sites": [["Lu", "2a", 0, -0.0006, 0], ["Lu", "2a", 0, 0.5, 0], ["Lu", "2b", 0, 0.0658, 0.5], ["Lu", "4c", 0.0004, 0.7814, 0.7491], ["Lu", "4c", 0.0014, 0.2846, 0.75], ["Lu", "4c", 0.2157, 0.5337, 0.4672], ["Lu", "4c", 0.2178, 0.0324, 0.9685], ["Lu", "4c", 0.2488, 0.2844, 0.7155], ["Lu", "4c", 0.249, 0.7815, 0.781], ["Sc", "2b", 0, 0.5666, 0.5], ["O", "4c", 0.0938, 0.4173, 0.4893], ["O", "4c", 0.0978, 0.1533, 0.9892], ["O", "4c", 0.0979, 0.6531, 0.2063], ["O", "4c", 0.0978, 0.9123, 0.706], ["O", "4c", 0.1269, 0.6364, 0.7748], ["O", "4c", 0.1298, 0.1429, 0.4767], ["O", "4c", 0.1302, 0.4245, 0.9788], ["O", "4c", 0.1303, 0.9246, 0.2834], ["O", "4c", 0.1376, 0.6837, 0.5202], ["O", "4c", 0.1416, 0.8794, 0.0211], ["O", "4c", 0.1427, 0.1847, 0.7629], ["O", "4c", 0.1426, 0.3797, 0.2645]], "relaxed_in": "r²SCAN", "starting_structure": "a guess, made by putting other elements into another crystal's structure, and relaxing or resizing it with learned potentials"}, "ground_state": {"method": "r²SCAN", "program": "dft", "energy_above_hull_meV_per_atom": 4, "magnetic_order": "none"}, "notes_on_the_results": {"notes": ["The line at 396 cm⁻¹ is 91% as strong as the strongest, so a small error could make them change places.", "In the vibration at 392 cm⁻¹, with the largest move of an atom taken as 0.1 Å, the first-order changes of length include −0.07 to +0.07 Å for Sc–O (2.12 to 2.22 Å long, and changing most at 2.14) and −0.09 to +0.09 Å for Lu–O (2.18 to 2.30 Å long, and changing most at 2.21).", "For the three strongest lines, the sites with at least 15% of the kinetic energy are: O2 (22%) and O1 (17%) in the B line at 392 cm⁻¹; O7 (21%) in the B line at 396 cm⁻¹; O3 (17%) and O5 (15%) in the A line at 394 cm⁻¹. An element's sites are numbered in the structure's order.", "Polar modes are given at their transverse frequencies, with only the Raman area that is scattered within about 15 cm⁻¹ of those. Their longitudinal and oblique waves scatter at other frequencies, up to 630 cm⁻¹, and are left out of the lines, the total and the shares."]}, "run_times": {"this_property": ["r²SCAN DFPT Γ-point phonons, permittivity and Born charges with their ground state (40 atoms, 24 k-points, further k-points of its own for the field's response): 13 min on 16 vCPUs (Intel Xeon).", "r²SCAN DFPT Raman tensors and χ⁽²⁾ with their ground state (40 atoms, 2×2×2 k-mesh, 18-point k-mesh for the density and further k-points of its own for the field's response): 20 min on 16 vCPUs (Intel Xeon).", "Together these used 8.6 vCPU-hours."]}}